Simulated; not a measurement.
{"formula": "Pa8ZrS17", "space_group": "C2/m", "property": "plasma frequency and Fermi velocity", "method": {"name": "r²SCAN", "program": "The DFT code and BoltzTraP2 26.3.1", "known_error": "In our tests on 28 metals, its plasma frequencies missed the measured ones by 13% in the median and were mostly too high, most of all in the magnets Fe and FeSn, at 1.7 and 2.6 times the measured."}, "notes": ["BoltzTraP2 interpolated the bands from 2017 irreducible k-points. The sums over the Fermi surface are at 300 K, without spin–orbit coupling. The plasma frequency is Drude's, unscreened. All electrons are taken to have one mean free path λ, which isn't calculated. Correlations that make electrons heavier are left out.", "In reality an actinide's 5f bands are much changed by spin–orbit coupling and by correlation, which are left out, so these figures are only a rough guide wherever those bands reach the Fermi level.", "These are the figures of the magnetic order that is given, and can change much with that order.", "The remaining notes are on the crystal's structure and ground state.", "Few compounds of Pa have been made, so a missing competing phase is likelier than usual.", "A partly filled 5f shell has several states in r²SCAN, and a calculation can end in one that is up to 0.1 eV per atom above the lowest, with another gap and another ranking of the magnetic orders.", "r²SCAN puts the filled 5f levels of protactinium too high and the empty ones too low, which can close a gap, and then makes its magnetic order unreliable.", "r²SCAN can give a metal moments that are too large, or that the real one lacks, and can choose the wrong order."], "caution": "The crystal's structure or ground state is in some doubt; see the notes after the results.", "values": {"plasma_frequency_eV": 0.7, "rms_fermi_velocity_1e5_m_per_s": 0.81, "resistivity_times_mean_free_path_1e-16_ohm_m2": 87.0, "lowest_plasma_frequency_eV": 0.57, "highest_plasma_frequency_eV": 0.79, "resistivity_times_mean_free_path_along_best_axis_1e-16_ohm_m2": 74.1, "resistivity_times_mean_free_path_along_worst_axis_1e-16_ohm_m2": 127, "spin_polarisation_of_current_percent": 100}, "structure": {"cell": {"a": 13.438, "b": 8.558, "c": 10.564, "beta": 101.4}, "sites": [["Pa", "4i", 0.2046, 0, 0.4619], ["Pa", "4i", 0.3198, 0, 0.9837], ["Pa", "8j", 0.0595, 0.2437, 0.6988], ["Zr", "2a", 0, 0, 0], ["S", "2c", 0, 0, 0.5], ["S", "4i", 0.0628, 0, 0.236], ["S", "4i", 0.2118, 0, 0.724], ["S", "4i", 0.3036, 0, 0.2481], ["S", "4i", 0.4806, 0, 0.8334], ["S", "8j", 0.1273, 0.3042, 0.4654], ["S", "8j", 0.1356, 0.1934, 0.967]], "relaxed_in": "r²SCAN", "starting_structure": "a guess, made by putting other elements into another crystal's structure, and relaxing or resizing it with learned potentials"}, "ground_state": {"method": "r²SCAN", "program": "dft", "energy_above_hull_meV_per_atom": 0, "magnetic_order": "ferromagnetic"}, "notes_on_the_results": {"notes": ["The plasma frequency is 0.79 eV at 2° from the normal to the ab plane, 0.73 along b and 0.57 at 2° from a, with a root mean square of 0.70.", "The resistivity times λ is 74.1 × 10⁻¹⁶ Ω m² normal to the ab plane, 76.5 along b and 127 along a, with a harmonic mean of 87.0.", "The mean plasma frequency is 0.70 eV for the majority spin and 0.01 eV for the minority spin, which add in squares. In these sums the two spins have 0.66 and 0.00 states per eV and atom. With one relaxation time, the current's spin polarisation is 100%, in favour of the majority spin.", "The remaining notes are on the crystal's structure and ground state.", "The ground state's moments on protactinium are the spins alone, without the orbital moments that spin–orbit coupling brings. The real moments on protactinium, and their order, may be quite different, or they may vanish."]}, "run_times": {"this_property": ["r²SCAN single point with band energies, 16 runs (26 atoms, 192 k-points, spin-polarised): from 3.8 min (bands at 44 k-points) to 11 min (bands at 282 k-points) on 16 vCPUs, summing to 95 min.", "BoltzTraP2, band interpolation and Boltzmann transport, 5 runs (26 atoms): from 4 s (24 bands, 44 irreducible k-points) to 34 s (25 bands, 2,017 irreducible k-points) on 4 vCPUs (AMD EPYC), summing to 57 s.", "Together these used 25 vCPU-hours."]}}